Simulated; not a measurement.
{"formula": "CrFe4Co10Ge5", "space_group": "R-3m", "property": "plasma frequency and Fermi velocity", "method": {"name": "r²SCAN", "program": "The DFT code and BoltzTraP2 26.3.1", "known_error": "In our tests on 28 metals, its plasma frequencies missed the measured ones by 13% in the median and were mostly too high, most of all in the magnets Fe and FeSn, at 1.7 and 2.6 times the measured."}, "notes": ["BoltzTraP2 interpolated the bands from 14768 irreducible k-points. The sums over the Fermi surface are at 300 K, without spin–orbit coupling. The plasma frequency is Drude's, unscreened. All electrons are taken to have one mean free path λ, which isn't calculated. Correlations that make electrons heavier are left out.", "These are the figures of the magnetic order that is given, and can change much with that order.", "The remaining notes are on the crystal's structure and ground state.", "r²SCAN can give a metal moments that are too large, or that the real one lacks, and can choose the wrong order."], "structure": {"cell": {"a": 4.029, "c": 49.355}, "sites": [["Cr", "3a", 0, 0, 0], ["Fe", "6c", 0, 0, 0.2001], ["Fe", "6c", 0, 0, 0.4], ["Co", "6c", 0, 0, 0.0508], ["Co", "6c", 0, 0, 0.15], ["Co", "6c", 0, 0, 0.2499], ["Co", "6c", 0, 0, 0.3509], ["Co", "6c", 0, 0, 0.4501], ["Ge", "3b", 0, 0, 0.5], ["Ge", "6c", 0, 0, 0.1001], ["Ge", "6c", 0, 0, 0.301]], "relaxed_in": "r²SCAN", "starting_structure": "a guess, made by putting other elements into another crystal's structure, and relaxing or resizing it with learned potentials"}, "values": {"plasma_frequency_eV": 4.26, "rms_fermi_velocity_1e5_m_per_s": 6.26, "resistivity_times_mean_free_path_1e-16_ohm_m2": 18.9, "lowest_plasma_frequency_eV": 3.07, "highest_plasma_frequency_eV": 4.75, "resistivity_times_mean_free_path_along_best_axis_1e-16_ohm_m2": 15.8, "resistivity_times_mean_free_path_along_worst_axis_1e-16_ohm_m2": 31.4, "spin_polarisation_of_current_percent": 100}, "ground_state": {"method": "r²SCAN", "program": "dft", "energy_above_hull_meV_per_atom": 0, "magnetic_order": "ferromagnetic"}, "notes_on_the_results": {"notes": ["The plasma frequency is 4.75 eV in the ab plane and 3.07 along c, with a root mean square of 4.26.", "The resistivity times λ is 15.8 × 10⁻¹⁶ Ω m² in the ab plane and 31.4 along c, with a harmonic mean of 18.9.", "The mean plasma frequency is 4.26 eV for the majority spin and 0.00 eV for the minority spin, which add in squares. In these sums the two spins have 0.21 and 0.00 states per eV and atom. With one relaxation time, the current's spin polarisation is 100%, in favour of the majority spin."]}, "run_times": {"this_property": ["r²SCAN single point with band energies, 106 runs (20 atoms, 1,323 k-points, spin-polarised): from 59 s (bands at 133 k-points) to 5.4 min (bands at 160 k-points) on 16 vCPUs, summing to 3.6 h.", "BoltzTraP2, band interpolation and Boltzmann transport, 5 runs (20 atoms, 18 bands): from 8 s (40 irreducible k-points) to 28 s (1,633 irreducible k-points) on 4 vCPUs (Intel Xeon), summing to 67 s.", "BoltzTraP2, band interpolation and Boltzmann transport, 2 runs (20 atoms, 18 bands): 92 s (4,807 irreducible k-points) and 19 min (14,768 irreducible k-points) on 32 vCPUs (Intel Xeon).", "Together these used 69 vCPU-hours."]}}